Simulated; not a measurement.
{"series": "The 180° wall on (010), with the tetragonal pattern reversed and the polar layers in register, which is locally Pbca, moving so that the threefold oxygens pass through the cations' plane, into the next tetrahedron along c, with Nb in place of a cation, with a charge of +1, at (0, 0, 0) of the non-polar parent's cell, in a supercell of 168 sites", "what_changes": "the crystal", "about": "These values are gathered from the members' own records, and the series may have further members that aren't given here. A pair of members is compared in the methods that have both. The methods disagree on it if two put it in opposite orders, each by more than any stated margin, and it's otherwise too close to tell if one is within that margin. Signs are counted likewise. A percentage is null where the mean size is within the margin. Agreement between methods doesn't show that they're right.", "quantities": [{"quantity": "the defect's binding energy to the wall, in eV", "methods_and_checks": ["Plane-wave PAW DFT at 0 K in the DFT code. The structures are r²SCAN+rVV10's, and the other methods are single points on those, scaled to their own lattices. No measured binding energy was found. In cells of 1.5 to 2.25 times the area, those of 54 cases in wurtzites changed on average by 7% of their mean size (one more took another form), three in PbTiO₃ by 27% and nine in HfO₂ by 23%."], "members": [{"member": "HfO₂", "r²SCAN+rVV10": -0.004, "r²SCAN": -0.006, "PBEsol": -0.005, "LDA": -0.004, "HSE06": -0.006}, {"member": "ZrO₂", "r²SCAN+rVV10": -0.006, "r²SCAN": -0.007, "PBEsol": -0.005, "LDA": -0.004, "HSE06": -0.008}], "agreement": {"margin": 0.02, "all methods": {"on_each_member's_sign": {"agree": 0, "disagree": 0, "too_close_to_tell": 2}, "on_each_pair's_order": {"agree": 0, "disagree": 0, "too_close_to_tell": 1}}, "r²SCAN against r²SCAN+rVV10": {"on_each_member's_sign": {"agree": 0, "disagree": 0, "too_close_to_tell": 2}, "on_each_pair's_order": {"agree": 0, "disagree": 0, "too_close_to_tell": 1}, "mean_difference": -0.0015, "mean_absolute_difference_as_percent_of_the_mean_size": null, "mean_absolute_difference_in_changes_between_members_as_percent_of_their_mean_size": null}, "PBEsol against r²SCAN+rVV10": {"on_each_member's_sign": {"agree": 0, "disagree": 0, "too_close_to_tell": 2}, "on_each_pair's_order": {"agree": 0, "disagree": 0, "too_close_to_tell": 1}, "mean_difference": 0.0, "mean_absolute_difference_as_percent_of_the_mean_size": null, "mean_absolute_difference_in_changes_between_members_as_percent_of_their_mean_size": null}, "LDA against r²SCAN+rVV10": {"on_each_member's_sign": {"agree": 0, "disagree": 0, "too_close_to_tell": 2}, "on_each_pair's_order": {"agree": 0, "disagree": 0, "too_close_to_tell": 1}, "mean_difference": 0.001, "mean_absolute_difference_as_percent_of_the_mean_size": null, "mean_absolute_difference_in_changes_between_members_as_percent_of_their_mean_size": null}, "HSE06 against r²SCAN+rVV10": {"on_each_member's_sign": {"agree": 0, "disagree": 0, "too_close_to_tell": 2}, "on_each_pair's_order": {"agree": 0, "disagree": 0, "too_close_to_tell": 1}, "mean_difference": -0.002, "mean_absolute_difference_as_percent_of_the_mean_size": null, "mean_absolute_difference_in_changes_between_members_as_percent_of_their_mean_size": null}}}, {"quantity": "the barrier of the step through the defect, as the mean of its two directions, less the clean wall's, in eV", "methods_and_checks": ["Plane-wave PAW DFT at 0 K in the DFT code. The structures are r²SCAN+rVV10's, and the other methods are single points on those, scaled to their own lattices. These barriers are for a periodic cell, and none has been checked against a measurement. In AlN eight defects' effects on one changed by 100% of their mean size, on average, in a cell of twice the area."], "members": [{"member": "HfO₂", "r²SCAN+rVV10": 0.005, "r²SCAN": -0.007, "PBEsol": 0.014, "LDA": 0.035, "HSE06": -0.004}, {"member": "ZrO₂", "r²SCAN+rVV10": 0.047, "r²SCAN": 0.033, "PBEsol": 0.053, "LDA": 0.074, "HSE06": 0.03}], "agreement": {"margin": 0.02, "all methods": {"on_each_member's_sign": {"agree": 1, "disagree": 0, "too_close_to_tell": 1}, "on_each_pair's_order": {"agree": 1, "disagree": 0}}, "r²SCAN against r²SCAN+rVV10": {"on_each_member's_sign": {"agree": 1, "disagree": 0, "too_close_to_tell": 1}, "on_each_pair's_order": {"agree": 1, "disagree": 0}, "mean_difference": -0.013, "mean_absolute_difference_as_percent_of_the_mean_size": 50.0, "mean_absolute_difference_in_changes_between_members_as_percent_of_their_mean_size": 4.8}, "PBEsol against r²SCAN+rVV10": {"on_each_member's_sign": {"agree": 1, "disagree": 0, "too_close_to_tell": 1}, "on_each_pair's_order": {"agree": 1, "disagree": 0}, "mean_difference": 0.0075, "mean_absolute_difference_as_percent_of_the_mean_size": 28.8, "mean_absolute_difference_in_changes_between_members_as_percent_of_their_mean_size": 7.1}, "LDA against r²SCAN+rVV10": {"on_each_member's_sign": {"agree": 1, "disagree": 0, "too_close_to_tell": 1}, "on_each_pair's_order": {"agree": 1, "disagree": 0}, "mean_difference": 0.0285, "mean_absolute_difference_as_percent_of_the_mean_size": 109.6, "mean_absolute_difference_in_changes_between_members_as_percent_of_their_mean_size": 7.1}, "HSE06 against r²SCAN+rVV10": {"on_each_member's_sign": {"agree": 1, "disagree": 0, "too_close_to_tell": 1}, "on_each_pair's_order": {"agree": 1, "disagree": 0}, "mean_difference": -0.013, "mean_absolute_difference_as_percent_of_the_mean_size": 50.0, "mean_absolute_difference_in_changes_between_members_as_percent_of_their_mean_size": 19.0}}}, {"quantity": "the highest climb to pass the defect, in the harder direction, less the clean wall's barrier, in eV", "methods_and_checks": ["Plane-wave PAW DFT at 0 K in the DFT code. The structures are r²SCAN+rVV10's, and the other methods are single points on those, scaled to their own lattices. These barriers are for a periodic cell, and none has been checked against a measurement. In AlN eight defects' effects on one changed by 100% of their mean size, on average, in a cell of twice the area."], "members": [{"member": "HfO₂", "r²SCAN+rVV10": 0.129, "r²SCAN": 0.144, "PBEsol": 0.126, "LDA": 0.114, "HSE06": 0.151}, {"member": "ZrO₂", "r²SCAN+rVV10": 0.101, "r²SCAN": 0.116, "PBEsol": 0.099, "LDA": 0.099, "HSE06": 0.127}], "agreement": {"margin": 0.02, "all methods": {"on_each_member's_sign": {"agree": 2, "disagree": 0}, "on_each_pair's_order": {"agree": 0, "disagree": 0, "too_close_to_tell": 1}}, "r²SCAN against r²SCAN+rVV10": {"on_each_member's_sign": {"agree": 2, "disagree": 0}, "on_each_pair's_order": {"agree": 1, "disagree": 0}, "mean_difference": 0.015, "mean_absolute_difference_as_percent_of_the_mean_size": 13.0, "mean_absolute_difference_in_changes_between_members_as_percent_of_their_mean_size": 0.0}, "PBEsol against r²SCAN+rVV10": {"on_each_member's_sign": {"agree": 2, "disagree": 0}, "on_each_pair's_order": {"agree": 1, "disagree": 0}, "mean_difference": -0.0025, "mean_absolute_difference_as_percent_of_the_mean_size": 2.2, "mean_absolute_difference_in_changes_between_members_as_percent_of_their_mean_size": 3.6}, "LDA against r²SCAN+rVV10": {"on_each_member's_sign": {"agree": 2, "disagree": 0}, "on_each_pair's_order": {"agree": 0, "disagree": 0, "too_close_to_tell": 1}, "mean_difference": -0.0085, "mean_absolute_difference_as_percent_of_the_mean_size": 7.4, "mean_absolute_difference_in_changes_between_members_as_percent_of_their_mean_size": 46.4}, "HSE06 against r²SCAN+rVV10": {"on_each_member's_sign": {"agree": 2, "disagree": 0}, "on_each_pair's_order": {"agree": 1, "disagree": 0}, "mean_difference": 0.024, "mean_absolute_difference_as_percent_of_the_mean_size": 20.9, "mean_absolute_difference_in_changes_between_members_as_percent_of_their_mean_size": 14.3}}}]}